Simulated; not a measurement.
{"property": "segregation of a dopant, solute or vacancy to a planar fault", "host": "RuAl", "host_structure": "B2", "fault": "antiphase boundary on (1 1 2), with a shift of 1/2[1 1 -1]", "guest": "Ti on a site of Ru", "series": ["Guests on sites of Ru at the antiphase boundary on (1 1 2), with a shift of 1/2[1 1 -1] in B2 RuAl"], "definition": "A segregation energy is that of the cell with the guest at a site, less that with it at the reference, 11.6 Å from the fault's middle. A negative one means that the fault binds the guest. As the clean fault relaxed, its two sides moved 0.5 Å sideways from the ideal structure's.", "method": "r²SCAN, with plane waves and PAW, in a fixed periodic cell of 160 sites, in which the faults lie 24 Å apart and the guest 8.4 Å from its images. The learned potential PET-MAD, which knows no charge, relaxed 15 starts, with the guest or its neighbours pushed off each site. r²SCAN relaxed every atom, from each ideal site, keeping each start's symmetry. The plane waves faded out smoothly about a cutoff of 450 eV, with Gaussian smearing of 0.2 eV, and energies are taken to zero width. It was relaxed on 3×3×1 k-points, and its energy is on 9×7×2. The DFT code's search for lower electronic states ran on each final structure, on the coarser mesh, and included magnetic ones. PBEsol and RPBE repeated the main sites as single points on r²SCAN's structures, at 360 and 360 eV. The structures were scaled by 0.998 for PBEsol and 1.013 for RPBE, which brings the pure host to that functional's own volume. There is no spin–orbit coupling, and no vibration or temperature. Neighbours are listed out to 3.15 Å, or to 1.22 times the nearest one's distance if that is more.", "known_errors": "These segregation energies haven't been checked against measurements. Wider or longer cells, or denser k-meshes, moved the energies of ten substitutional solutes in nonmagnetic elemental metals by 0.005 eV (5%) on average, and at most by 0.02. Larger cells weren't tried in compounds. A search with three times the starts and no symmetry changed one of 13 cases drawn at random, none of them an interstitial, by over 0.01 eV. That was Ni in TiN, by 0.06, which can leave its site in several directions. A metal's expansion is an estimate, corrected by the finer mesh's stress and a guessed stiffness, and can differ by 0.05 Å from its relaxed structure's.", "segregation_energy_on_the_site_nearest_the_fault's_middle_eV": {"r2SCAN": -1.102, "PBEsol": -1.124, "RPBE": -1.009}, "agreement": "The methods agree on the sign. They span 0.115, or 11% of their mean size.", "sites": [{"height_ang": -0.59, "segregation_energy_eV": {"r2SCAN": -1.102, "PBEsol": -1.124, "RPBE": -1.009}, "r2SCAN": {"without_the_guest": {"neighbours_ang": "2 Ru at 2.499, 1 Al at 2.580, 1 Al at 2.591, 1 Al at 2.643, 2 Al at 2.650, 1 Ru at 2.697, 2 Ru at 2.894, 1 Al at 2.903, 1 Ru at 2.975", "bader_charge_e": -1.26}, "neighbours_ang": "2 Ru at 2.446, 1 Ru at 2.499, 1 Al at 2.685, 1 Al at 2.709, 2 Al at 2.766, 1 Al at 2.853, 1 Al at 2.894, 1 Ru at 2.957, 2 Ru at 3.082, 2 Al at 3.102", "move_off_the_site_ang": 0.26, "bader_charge_e": 1.27, "segregation_on_the_coarser_mesh_eV": -1.084}}, {"height_ang": -1.69, "segregation_energy_eV": {"r2SCAN": 0.297, "PBEsol": 0.237, "RPBE": 0.27}, "r2SCAN": {"without_the_guest": {"neighbours_ang": "2 Al at 2.511, 1 Al at 2.589, 1 Al at 2.594, 2 Al at 2.648, 1 Ru at 2.697, 1 Al at 2.722, 1 Al at 2.814, 2 Ru at 2.894, 1 Ru at 3.060, 2 Ru at 3.076", "bader_charge_e": -2.3}, "neighbours_ang": "1 Ru at 2.575, 1 Al at 2.618, 1 Ru at 2.668, 2 Al at 2.679, 2 Al at 2.733, 1 Al at 2.764, 1 Al at 2.805, 2 Ru at 2.864, 2 Ru at 2.990", "move_off_the_site_ang": 0.28, "bader_charge_e": 1.23, "segregation_on_the_coarser_mesh_eV": 0.305}}, {"height_ang": -3.02, "segregation_energy_eV": {"r2SCAN": 0.39}, "r2SCAN": {"without_the_guest": {"neighbours_ang": "1 Al at 2.486, 2 Al at 2.516, 1 Al at 2.580, 3 Al at 2.590, 1 Al at 2.602, 1 Ru at 2.975, 2 Ru at 2.997, 1 Ru at 3.002, 2 Ru at 3.076", "bader_charge_e": -2.39}, "neighbours_ang": "1 Al at 2.649, 1 Al at 2.665, 2 Al at 2.690, 2 Al at 2.695, 2 Ru at 2.707, 1 Ru at 2.726, 1 Al at 2.741, 1 Al at 2.749, 1 Ru at 3.028, 2 Ru at 3.172", "move_off_the_site_ang": 0.21, "bader_charge_e": 1.2, "segregation_on_the_coarser_mesh_eV": 0.401}}, {"height_ang": -10.35, "segregation_energy_eV": {"r2SCAN": -0.012}, "r2SCAN": {"without_the_guest": {"neighbours_ang": "8 Al at 2.583, 6 Ru at 2.983", "bader_charge_e": -2.12}, "neighbours_ang": "1 Al at 2.705, 1 Al at 2.713, 2 Al at 2.728, 3 Al at 2.735, 1 Al at 2.741, 1 Ru at 2.844, 2 Ru at 2.853, 3 Ru at 2.865", "move_off_the_site_ang": 0.01, "bader_charge_e": 1.23, "segregation_on_the_coarser_mesh_eV": -0.013}}, {"height_ang": -11.57, "role": "the reference", "stands_at_eV": 0.0, "r2SCAN": {"without_the_guest": {"neighbours_ang": "8 Al at 2.583, 6 Ru at 2.983", "bader_charge_e": -2.12}, "neighbours_ang": "2 Al at 2.709, 4 Al at 2.730, 2 Al at 2.742, 1 Ru at 2.849, 3 Ru at 2.858, 2 Ru at 2.862", "move_off_the_site_ang": 0.0, "bader_charge_e": 1.23}}], "relaxation_volume_at_the_reference_from_the_cell's_pressure_r2SCAN_ang3": 5.0, "clean_fault_r2SCAN": {"energy_mJ_per_m2": 942, "expansion_along_the_normal_ang": 0.1, "volume_for_each_site_ang3": 13.33}, "perfect_crystal_r2SCAN": {"space_group": "Pm-3m (221)", "unstrained_cell_to_which_the_indices_refer": {"a_ang": 2.983, "b_ang": 2.983, "c_ang": 2.983, "alpha": 90.0, "beta": 90.0, "gamma": 90.0}, "bulk_modulus_at_fixed_shape_and_sites_GPa": 220}, "structures_r2SCAN": {"about": "The atoms are those nearest the guest, in Å from it, with z along the fault's normal.", "cell_ang": [[8.438, 0.0, 0.0], [0.0, 10.334, 0.0], [0.0, -1.344, 24.459]], "at_a_height_of_-0.59_ang": ["Ti 0.000 0.000 0.000", "Ru 2.099 0.642 1.080", "Ru -2.099 0.642 1.080", "Ru 0.000 -1.100 2.243", "Al 0.000 -2.673 -0.248", "Al 0.000 2.689 -0.325", "Al 2.171 -0.783 -1.525", "Al -2.171 -0.783 -1.525", "Al 0.000 1.521 2.413", "Al 0.000 1.035 -2.703", "Ru 0.000 -1.548 -2.520", "Ru 2.117 1.803 -1.329", "Ru -2.117 1.803 -1.329", "Al 2.105 -1.951 1.178", "Al -2.105 -1.951 1.178", "Al 2.089 3.218 1.190", "Al -2.089 3.218 1.190", "Al 2.113 -0.272 3.576", "Al -2.113 -0.272 3.576", "Ru 2.126 -3.379 -1.318", "Ru -2.126 -3.379 -1.318", "Ru 4.219 0.141 -0.227", "Al 0.000 -3.674 2.431", "Ru 2.104 0.156 -3.880", "Ru -2.104 0.156 -3.880", "Ru 0.000 3.599 -2.647", "Ru 0.000 4.120 2.236", "Ru 2.104 2.319 3.528", "Ru -2.104 2.319 3.528"], "at_the_reference": ["Ti 0.000 0.000 0.000", "Al 0.000 2.708 -0.007", "Al 0.000 -2.710 -0.003", "Al -2.228 0.915 1.283", "Al 2.228 0.915 1.283", "Al -2.226 -0.913 -1.292", "Al 2.226 -0.913 -1.292", "Al 0.000 -0.919 2.583", "Al 0.000 0.918 -2.584", "Ru 0.000 1.641 2.329", "Ru -2.021 -1.648 1.167", "Ru 2.021 -1.648 1.167", "Ru 0.000 -1.643 -2.339", "Ru -2.022 1.650 -1.175", "Ru 2.022 1.650 -1.175", "Ru 4.219 -0.001 -0.002", "Ru -2.116 0.004 3.665", "Ru 2.116 0.004 3.665", "Ru -2.115 3.460 1.220", "Ru 2.115 3.460 1.220", "Ru -2.115 -3.458 -1.229", "Ru 2.115 -3.458 -1.229", "Ru 0.000 -3.461 2.444", "Ru -2.117 0.000 -3.674", "Ru 0.000 3.461 -2.451", "Ru 2.117 0.000 -3.674"]}, "run_times": ["r²SCAN relaxation of the perfect crystal, in the DFT code (2 atoms): 15 s on 8 vCPUs (AMD EPYC).", "a search of a boundary's structures on the learned potential PET-MAD (40 atoms): 31 s on 16 vCPUs (Intel Xeon).", "r²SCAN relaxation of a fault, with single points of it and of the perfect crystal, in the DFT code (40 atoms): 887 s on 16 vCPUs (AMD EPYC).", "a search of a guest's sites and forms on the learned potential PET-MAD (160 atoms): 66 s on 16 vCPUs (AMD EPYC).", "r²SCAN runs of the wide cell without a guest, in the DFT code, 2 runs (160 atoms): 278 to 323 s each on 16 vCPUs (AMD EPYC, AMD EPYC 9755).", "r²SCAN relaxation and single point of a guest at one site, in the DFT code, 5 runs (160 atoms): 1,004 to 2,750 s each on 16 vCPUs (AMD EPYC, AMD EPYC 9755).", "PBEsol search for the perfect crystal's volume, in the DFT code (2 atoms): 6 s on 8 vCPUs (AMD EPYC).", "PBEsol single points on r²SCAN's structures, in the DFT code, 3 runs (160 atoms): 656 to 983 s each on 16 vCPUs (AMD EPYC 9755, Intel Xeon 6975P-C).", "RPBE search for the perfect crystal's volume, in the DFT code (2 atoms): 9 s on 8 vCPUs (AMD EPYC).", "RPBE single points on r²SCAN's structures, in the DFT code, 3 runs (160 atoms): 715 to 961 s each on 16 vCPUs (AMD EPYC 9755, Intel Xeon 6975P-C)."]}